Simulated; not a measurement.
{"formula": "Mn8N", "space_group": "P4_2/mnm", "property": "Bader charges", "method": {"name": "r²SCAN, with Bader's analysis of the density", "program": "our DFT code", "known_error": "In our tests on over 100 crystals, our DFT code's and VASP's mean charges of an element differed by 0.01 e in the median, and by about 0.3 e at most, in perchlorates, where our DFT code's match a calculation with all the electrons."}, "notes": ["Sites are numbered by element in the order of the structure's list, and are given only where an element's atoms differ by 0.05 e or more.", "A Bader charge is not an oxidation state: in a salt it's usually smaller, and in an alloy it also counts how the atoms share the space.", "Our own script averages the atoms' charges, and gives any maximum of the density on a bond between two like atoms of a non-metal or metalloid to those atoms.", "Electrons between the atoms, as in an electride, count as an atom's unless the density has a maximum there.", "The remaining notes are on the crystal's structure and ground state.", "r²SCAN can give a metal moments that are too large, or that the real one lacks, and can choose the wrong order.", "r²SCAN's large moments on Mn made several metals' volumes over 5% too large in our tests."], "structure": {"cell": {"a": 8.969, "c": 3.046}, "sites": [["Mn", "4f", 0.151, 0.151, 0], ["Mn", "4f", 0.3838, 0.3838, 0], ["Mn", "8i", 0.1165, 0.6266, 0], ["N", "2a", 0, 0, 0]], "relaxed_in": "r²SCAN", "starting_structure": "a guess, made by putting other elements into another crystal's structure, and relaxing or resizing it with learned potentials"}, "values": {"mean_charges_e": {"Mn": 0.2, "N": -1.63}, "charges_of_unlike_sites_e": {"Mn1": 0.23, "Mn2": 0.6, "Mn3": -0.01}, "mean_basin_volumes_Å3": {"Mn": 14.0, "N": 10.5}}, "ground_state": {"method": "r²SCAN", "program": "our DFT code", "energy_above_hull_meV_per_atom": 16, "magnetic_order": "antiferromagnetic"}, "run_times": {"this_property": ["Our DFT code, r²SCAN single point with Bader charges (18 atoms, 352 k-points, spin-polarised): 1.7 min on 16 vCPUs (Intel Xeon)."]}}